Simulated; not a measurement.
{"material": "P6₃mc AlN(10-10) on R-3m RbErS₂(10-11)", "family": "junctions of semiconductors and insulators", "design": {"substrate": "RbErS2", "film": "AlN", "fit": 1}, "method": "One abrupt interface between two stoichiometric slabs in vacuum, at 0 K, with the film strained to the substrate. Indices are on the axes of each space group's standard setting. Each crystal was relaxed beforehand in r²SCAN+rVV10 in VASP. The learned potential PET-MAD ranked its faces and endings, and with D3 chose the arrangement, and but for magnetic metals and some other magnets set the film's thinning and inner displacements and each slab's far face, which DFT holds as they are. r²SCAN+rVV10 in our DFT code (PAW, 480 eV, dipole correction) relaxed up to 6 Å on each side of the interface, and the same atoms of each slab alone, for up to three pairs of endings. The values are those of the pair with the highest work of separation less the cost of its two cuts, which is the potential's less what the bare slabs gain in DFT. Band edges are those of the unstrained bulk crystals in HSE06, plus any spin–orbit shift from r²SCAN in VASP, lined up by the atoms' potentials in each slab's middle, and followed to the interface along any field there.", "check_against_measurements": {"summary": "The valence offsets were compared with published measurements on 103 pairs, whatever face was measured, and the conduction offsets on 40, many of them derived from measured gaps. They were 0.91 and 0.93 eV off (root mean square). Half of the valence offsets were within 0.38 eV, but 19 missed by over 1 eV, and the worst by 3.9 eV. Sorted afterwards, those with a face that is said to be made neutral by a partly filled plane, or with a warning of a field, did no better than predicting no change, and those with a gap of over 6 eV were about 1.2 eV off. The work and the dipole are unchecked. About a fifth of the library was added after this comparison: most of its magnets, ordered alloys and semimetals, every crystal of over 24 atoms, and those with Pr, Nd or a noble gas.", "properties": {"valence offset": {"bar": "missed, with a mean error in a change of 0.92 eV, against a bar of 0.35 and 1.76 for predicting no change", "least_change_taken_as_resolved": "0.95 eV"}, "conduction offset": {"bar": "missed, with a mean error in a change of 0.70 eV, against a bar of 0.35 and 1.42 for predicting no change", "least_change_taken_as_resolved": "0.95 eV"}}}, "known_limit": "Where our DFT code holds a lanthanide's 4f shell in the core, it uses pslibrary's PAW files with an added f projector. That projector was set by agreement with VASP, so a repeat in VASP isn't wholly independent.", "warnings": ["The 4f electrons of Er are held in the core, as for a trivalent atom, by pslibrary's PAW files with an added f projector that was set by agreement with VASP.", "Nothing tests how far the two crystals would react in time, or whether this interface could be grown. Other faces, endings or oxygen contents can give very different values."], "caution": "Some of these results are doubtful; see the notes after them.", "substrate": {"formula": "RbErS2", "space_group": "R-3m", "lattice_lengths_A": [3.999, 3.999, 22.825], "face": "(10-11)", "cells_in_the_ending": 2, "outer_planes_before_relaxing": "Rb, S₂ at 0.8 Å, Er₂ at 1.7 Å, S₂ at 2.6 Å", "on_the_relaxed_bare_face": "each element's outermost atom lies at a depth of 0.0 Å for Rb, 1.0 Å for S and 2.2 Å for Er", "hse06_gap_eV": 3.16, "r2scan_rvv10_gap_without_spin_orbit_coupling_eV": 2.63, "spin_orbit_coupling_included": true, "bare_ionisation_energy_eV": 4.71, "bare_electron_affinity_eV": 1.55}, "film": {"formula": "AlN", "space_group": "P6_3mc", "lattice_lengths_A": [3.102, 3.102, 4.972], "face": "(10-10)", "cells_in_the_ending": 1, "outer_planes_before_relaxing": "AlN, AlN at 0.9 Å, AlN at 2.7 Å", "on_the_relaxed_bare_face": "each element's outermost atom lies at a depth of 0.0 Å for N and 0.2 Å for Al", "note": "The lattice lengths are the unstrained crystal's, and the bare levels the strained film's.", "hse06_gap_eV": 5.64, "r2scan_rvv10_gap_without_spin_orbit_coupling_eV": 4.88, "spin_orbit_coupling_included": false, "bare_ionisation_energy_eV": 6.83, "bare_electron_affinity_eV": 1.18}, "fit": "4 cells of AlN(10-10) on 2 of RbErS₂(10-11), with [2-423] along [01-1-1], in 61.6 Å² and 160 atoms; the film is strained by +1.7% and −1.9% in the plane and +0.1% along its normal", "values": {"valence_offset_eV": -0.87, "conduction_offset_eV": 1.61, "work_of_separation_J_per_m2": 0.73, "shortest_distance_across_A": 2.29, "interface_dipole_eV": 1.25, "alignment": "straddling (type I), with the lower conduction edge in RbErS₂ and the higher valence edge in RbErS₂"}, "standard_errors": {}, "definitions": {"valence_offset_eV": "The film's valence edge less the substrate's.", "conduction_offset_eV": "The film's conduction edge less the substrate's.", "work_of_separation_J_per_m2": "The energy to part the interface into two relaxed slabs, with the film still strained.", "shortest_distance_across_A": "The shortest distance between an atom of the substrate and one of the film.", "interface_dipole_eV": "How far joining raises the film's levels against the substrate's, from where a common vacuum level puts them."}, "search": ["the learned potential PET-MAD, with D3's dispersion, relaxed 32 placings, and has a work of separation of 0.78 J/m² for this one", "RbErS₂(10-11) is made neutral by a partly filled outer plane, and ends, before relaxing and in 2 cells of its face, in Rb, S₂ at 0.8 Å, Er₂ at 1.7 Å, S₂ at 2.6 Å", "AlN ends, before relaxing and in one cell of its face, in AlN, AlN at 0.9 Å, AlN at 2.7 Å", "the potential has no spin, and was given Y in place of Er"], "other_endings": [], "bonding": "shortest distance across 2.29 Å (Al–S, the film's atom first); contacts within 1.17 times their covalent radii and 0.7 Å of both atoms' shortest: Al–S 3.2 per nm² at 2.29–2.32 Å, N–Er 3.2 per nm² at 2.38–2.57 Å, N–Rb 3.2 per nm² at 2.69–2.88 Å, Al–Rb 1.6 per nm² at 3.12 Å", "structure": {"cell_A": [[-2.0, 7.695, 0.0], [-7.999, 0.0, 0.0], [0.0, 0.0, 53.76]], "symbols": "Rb S S Er Er S S Rb Rb S S Er Er S S Rb Rb S S Er Er S S Rb Rb S S Er Er S S Rb Rb S S Er Er S S Rb Rb S S Er Er S S Rb Al N Al N Al N Al N Al N Al N Al N Al N Al N Al N Al N Al N Al N Al N Al N Al N Al N Al N Al N Al N Al N Al N Al N Al N Al N Al N Al N Al N Al N Al N Al N Al N Al N Al N Al N Al N Al N Al N Al N Al N Al N Al N Al N Al N Al N Al N Al N Al N Al N Al N Al N Al N Al N Al N Al N Al N", "substrate_atoms": 48, "positions_from_the_learned_potential_A": [[-6.02, 4.81, 7.32], [-4.03, 7.05, 8.35], [-7.97, 7.11, 8.31], [-8.01, 0.7, 9.43], [-3.99, 0.76, 9.47], [-6.02, 2.55, 10.14], [-1.98, 2.49, 10.2], [-3.95, 4.98, 10.9], [-8.05, 5.0, 10.87], [-1.99, 7.49, 11.92], [-6.01, 7.49, 11.92], [-6.0, 1.52, 12.76], [-2.0, 1.5, 12.77], [-4.0, 3.13, 13.72], [-8.0, 3.13, 13.72], [-2.0, 5.62, 14.51], [-6.0, 5.62, 14.51], [-6.0, 0.41, 15.3], [-2.0, 0.41, 15.3], [-4.0, 2.03, 16.22], [-8.0, 2.03, 16.22], [-2.0, 3.65, 17.14], [-6.0, 3.65, 17.14], [-8.0, 6.14, 17.93], [-4.0, 6.14, 17.93], [-4.0, 0.93, 18.72], [-8.0, 0.93, 18.72], [-2.0, 2.55, 19.65], [-6.0, 2.55, 19.65], [-8.0, 4.17, 20.57], [-4.0, 4.17, 20.57], [-6.0, 6.66, 21.36], [-2.0, 6.66, 21.36], [-2.0, 1.45, 22.15], [-6.0, 1.45, 22.15], [-8.0, 3.1, 23.16], [-4.0, 3.04, 23.19], [-6.02, 4.58, 24.12], [-1.93, 4.68, 24.21], [-4.08, 6.99, 24.39], [-8.22, 7.31, 24.69], [-8.13, 2.06, 26.06], [-4.1, 1.68, 25.42], [-5.77, 3.16, 26.74], [-1.16, 4.33, 27.05], [-3.73, 4.61, 27.47], [-7.02, 5.89, 27.15], [-2.38, 0.0, 27.32], [-7.64, 3.24, 46.24], [-0.73, 1.86, 46.44], [-2.31, 2.39, 45.67], [-3.47, 0.91, 45.61], [-8.83, 4.29, 43.76], [-1.99, 2.81, 43.79], [-3.57, 3.35, 42.92], [-4.73, 1.85, 42.92], [-7.57, 3.34, 41.12], [-0.74, 1.85, 41.11], [-2.33, 2.38, 40.23], [-3.49, 0.89, 40.23], [-8.82, 4.3, 38.43], [-1.99, 2.81, 38.43], [-3.58, 3.34, 37.54], [-4.74, 1.85, 37.54], [-7.57, 3.34, 35.74], [-0.74, 1.85, 35.74], [-2.33, 2.38, 34.85], [-3.49, 0.89, 34.86], [-8.81, 4.3, 33.05], [-1.99, 2.81, 33.05], [-3.62, 3.33, 32.25], [-4.77, 1.84, 32.14], [-7.51, 3.37, 30.26], [-0.68, 1.88, 30.38], [-2.38, 2.35, 29.87], [-3.43, 0.95, 29.59], [-5.14, 1.32, 46.24], [-8.22, 7.63, 46.44], [-7.81, 0.47, 45.67], [-2.97, 6.68, 45.61], [-6.33, 2.37, 43.76], [-7.49, 0.89, 43.79], [-1.07, 1.42, 42.92], [-4.23, 7.63, 42.92], [-5.07, 1.41, 41.12], [-8.24, 7.62, 41.11], [-7.82, 0.45, 40.23], [-2.99, 6.66, 40.23], [-6.32, 2.37, 38.43], [-7.49, 0.89, 38.43], [-1.08, 1.41, 37.54], [-4.24, 7.62, 37.54], [-5.07, 1.41, 35.74], [-8.24, 7.62, 35.74], [-7.82, 0.45, 34.85], [-2.99, 6.66, 34.86], [-6.33, 2.39, 33.04], [-7.47, 0.88, 33.04], [-1.07, 1.4, 32.23], [-4.24, 7.63, 32.22], [-5.06, 1.45, 30.24], [-8.18, 7.6, 30.28], [-7.88, 0.36, 29.78], [-3.0, 6.7, 29.65], [-4.64, 7.09, 46.24], [-5.72, 5.71, 46.44], [-7.31, 6.24, 45.67], [-8.47, 4.75, 45.61], [-3.83, 0.44, 43.76], [-6.99, 6.66, 43.79], [-8.57, 7.19, 42.92], [-1.73, 5.7, 42.92], [-4.57, 7.18, 41.12], [-5.74, 5.7, 41.11], [-7.32, 6.22, 40.23], [-8.49, 4.73, 40.23], [-3.82, 0.45, 38.43], [-6.99, 6.66, 38.43], [-8.57, 7.18, 37.54], [-1.74, 5.7, 37.54], [-4.57, 7.18, 35.74], [-5.74, 5.7, 35.74], [-7.32, 6.22, 34.85], [-8.49, 4.73, 34.86], [-3.84, 0.46, 33.06], [-6.97, 6.65, 33.04], [-8.53, 7.18, 32.17], [-1.71, 5.71, 32.19], [-4.6, 7.2, 30.41], [-5.77, 5.69, 30.32], [-7.38, 6.09, 29.4], [-8.61, 4.64, 29.41], [-2.14, 5.17, 46.24], [-3.22, 3.79, 46.44], [-4.81, 4.32, 45.67], [-5.97, 2.83, 45.61], [-3.33, 6.21, 43.76], [-4.49, 4.73, 43.79], [-6.07, 5.27, 42.92], [-7.23, 3.78, 42.92], [-2.08, 5.26, 41.12], [-3.24, 3.77, 41.11], [-4.82, 4.3, 40.23], [-5.99, 2.81, 40.23], [-3.32, 6.22, 38.43], [-4.49, 4.73, 38.43], [-6.07, 5.26, 37.54], [-7.24, 3.77, 37.54], [-2.08, 5.26, 35.74], [-3.24, 3.77, 35.74], [-4.82, 4.3, 34.85], [-5.99, 2.81, 34.86], [-3.31, 6.23, 33.06], [-4.5, 4.75, 33.06], [-6.08, 5.26, 32.16], [-7.23, 3.77, 32.12], [-2.09, 5.28, 30.38], [-3.25, 3.81, 30.48], [-4.76, 4.31, 29.52], [-5.94, 2.87, 29.3]], "relaxed_positions_A": [[-6.02, 4.81, 7.32], [-4.03, 7.05, 8.35], [-7.97, 7.11, 8.31], [-8.01, 0.7, 9.43], [-3.99, 0.76, 9.47], [-6.02, 2.55, 10.14], [-1.98, 2.49, 10.2], [-3.95, 4.98, 10.9], [-8.05, 5.0, 10.87], [-1.99, 7.49, 11.92], [-6.01, 7.49, 11.92], [-6.0, 1.52, 12.76], [-2.0, 1.5, 12.77], [-4.0, 3.13, 13.72], [-8.0, 3.13, 13.72], [-2.0, 5.62, 14.51], [-6.0, 5.62, 14.51], [-6.0, 0.41, 15.3], [-2.0, 0.41, 15.3], [-4.0, 2.03, 16.22], [-8.0, 2.03, 16.22], [-2.0, 3.65, 17.14], [-6.0, 3.65, 17.14], [-8.0, 6.14, 17.93], [-4.0, 6.14, 17.93], [-4.0, 0.93, 18.72], [-8.0, 0.93, 18.72], [-2.0, 2.55, 19.65], [-6.0, 2.55, 19.65], [-8.0, 4.17, 20.57], [-4.0, 4.17, 20.57], [-6.0, 6.66, 21.36], [-2.0, 6.66, 21.36], [-2.0, 1.45, 22.15], [-6.0, 1.45, 22.15], [-8.01, 3.11, 23.07], [-4.0, 3.01, 23.17], [-6.03, 4.51, 24.1], [-1.92, 4.61, 24.18], [-4.12, 6.93, 24.35], [-8.33, 7.32, 24.69], [-8.12, 2.07, 26.21], [-4.15, 1.65, 25.37], [-5.74, 3.16, 26.7], [-1.11, 4.34, 27.04], [-3.69, 4.57, 27.41], [-7.0, 5.9, 27.09], [-2.38, -0.03, 27.26], [-7.63, 3.25, 46.19], [-0.72, 1.87, 46.38], [-2.3, 2.4, 45.62], [-3.46, 0.91, 45.56], [-8.82, 4.29, 43.71], [-1.98, 2.81, 43.74], [-3.56, 3.35, 42.87], [-4.72, 1.86, 42.87], [-7.56, 3.34, 41.06], [-0.73, 1.85, 41.06], [-2.32, 2.38, 40.17], [-3.48, 0.89, 40.18], [-8.81, 4.3, 38.37], [-1.98, 2.81, 38.37], [-3.56, 3.34, 37.48], [-4.73, 1.85, 37.49], [-7.56, 3.34, 35.69], [-0.73, 1.85, 35.68], [-2.32, 2.38, 34.8], [-3.48, 0.89, 34.8], [-8.8, 4.31, 32.98], [-1.98, 2.82, 33.0], [-3.61, 3.33, 32.18], [-4.76, 1.85, 32.09], [-7.5, 3.37, 30.2], [-0.67, 1.89, 30.33], [-2.36, 2.37, 29.78], [-3.41, 0.96, 29.54], [-5.13, 1.32, 46.19], [-8.21, 7.64, 46.38], [-7.8, 0.47, 45.62], [-2.96, 6.68, 45.56], [-6.32, 2.37, 43.71], [-7.48, 0.89, 43.74], [-1.06, 1.43, 42.87], [-4.22, 7.63, 42.87], [-5.06, 1.42, 41.06], [-8.23, 7.62, 41.06], [-7.81, 0.46, 40.17], [-2.98, 6.66, 40.18], [-6.31, 2.38, 38.37], [-7.48, 0.89, 38.37], [-1.07, 1.42, 37.48], [-4.23, 7.62, 37.49], [-5.06, 1.42, 35.69], [-8.23, 7.62, 35.68], [-7.81, 0.46, 34.8], [-2.98, 6.66, 34.8], [-6.32, 2.39, 32.98], [-7.46, 0.88, 32.98], [-1.06, 1.41, 32.16], [-4.23, 7.63, 32.16], [-5.05, 1.46, 30.18], [-8.17, 7.61, 30.22], [-7.86, 0.38, 29.69], [-2.97, 6.72, 29.58], [-4.63, 7.1, 46.19], [-5.71, 5.71, 46.38], [-7.3, 6.25, 45.62], [-8.46, 4.76, 45.56], [-3.82, 0.45, 43.71], [-6.98, 6.66, 43.74], [-8.56, 7.2, 42.87], [-1.72, 5.71, 42.87], [-4.56, 7.19, 41.06], [-5.73, 5.7, 41.06], [-7.31, 6.23, 40.17], [-8.48, 4.74, 40.18], [-3.81, 0.46, 38.37], [-6.98, 6.66, 38.37], [-8.56, 7.19, 37.48], [-1.73, 5.7, 37.49], [-4.56, 7.19, 35.69], [-5.73, 5.7, 35.68], [-7.31, 6.23, 34.8], [-8.48, 4.74, 34.8], [-3.83, 0.47, 32.99], [-6.97, 6.66, 32.99], [-8.53, 7.18, 32.1], [-1.7, 5.71, 32.13], [-4.59, 7.21, 30.34], [-5.75, 5.7, 30.26], [-7.37, 6.1, 29.34], [-8.6, 4.65, 29.35], [-2.13, 5.17, 46.19], [-3.21, 3.79, 46.38], [-4.8, 4.32, 45.62], [-5.96, 2.83, 45.56], [-3.32, 6.22, 43.71], [-4.48, 4.74, 43.74], [-6.06, 5.27, 42.87], [-7.22, 3.78, 42.87], [-2.07, 5.26, 41.06], [-3.23, 3.78, 41.06], [-4.81, 4.3, 40.17], [-5.98, 2.81, 40.18], [-3.32, 6.23, 38.37], [-4.48, 4.74, 38.37], [-6.06, 5.27, 37.48], [-7.23, 3.78, 37.49], [-2.07, 5.26, 35.69], [-3.23, 3.78, 35.68], [-4.81, 4.3, 34.8], [-5.98, 2.81, 34.8], [-3.3, 6.23, 33.0], [-4.49, 4.76, 33.01], [-6.07, 5.26, 32.09], [-7.22, 3.78, 32.06], [-2.08, 5.29, 30.31], [-3.24, 3.82, 30.43], [-4.75, 4.32, 29.46], [-5.93, 2.87, 29.24]], "largest_force_eV_per_A": 0.063}, "notes_on_the_results": {"warnings": ["RbErS₂'s bare levels, and so the dipole, are those of its partly filled plane, and may be far from a real surface's. So may the line-up, where the crystals hardly bond.", "The joined cell has rearranged, moving an atom of Rb in RbErS₂ by 1.9 Å, and another search could end elsewhere."]}, "run_times": ["structure search with the learned potential PET-MAD and D3 (160 atoms): 372 s on 16 vCPUs (AMD EPYC).", "r²SCAN+rVV10 potentials and edges of a bulk crystal in our DFT code, 2 runs (4 atoms): 4 to 11 s each on 16 vCPUs (AMD EPYC, Intel Xeon).", "HSE06 band edges of a bulk crystal in our DFT code (4 atoms): 19 s on 16 vCPUs (AMD EPYC).", "HSE06 band edges of a bulk crystal in our DFT code (4 atoms): 8 s on 16 vCPUs (Intel Xeon).", "r²SCAN+rVV10 relaxation of a slab in our DFT code, 3 runs (48 to 160 atoms): 48 to 218 s each on 16 vCPUs (AMD EPYC, Intel Xeon).", "r²SCAN+rVV10 single point of a slab in our DFT code, 3 runs (48 to 160 atoms): 33 to 170 s each on 16 vCPUs (AMD EPYC, Intel Xeon)."]}